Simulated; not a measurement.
{"title": "Ordered monolayers of R–OH (R = octadecyl) on bare α-Al₂O₃(0001)", "method": "Plane-wave PAW DFT in VASP 6.6.1, at 0 K with no vibrations. rev-vdW-DF2 relaxed the structures, and r²SCAN+rVV10, optB88-vdW and BEEF-vdW are single points on those. The three vdW-DFs use VASP's recommended PAW datasets at 500 eV, and r²SCAN+rVV10 harder ones at 600 eV. The single points have real-space projectors, a dipole correction and on a metal a finer mesh of k-points than the relaxations. Smearing is Gaussian, of 0.15 eV on a metal and otherwise 0.03, and energies are extrapolated to none. At each density, rigid molecules with extended chains were packed from random starts, the learned potential PET-MAD-S with D3 relaxed and varied the best of those, and DFT relaxed the lowest few. The free molecule is the lowest of up to four conformers, with its chain extended. A second search on the potential began from the lowest arrangements of the heads and their protons that it had found with ethyl tails.", "known_errors": "This kind of calculation missed our marks against measured monolayers, each of which was compared at its measured density, or else at the one with the lowest energy per molecule. For 33 layers the change of work function was off by 0.5 to 0.6 eV (69 to 87%, by the functional), mostly too negative, which is about as poor as guessing one value. Only 8 of those were measured from a clean face, and there rev-vdW-DF2 was off by 0.4 eV (56%). The tilts of 22 were off by 23° (109%), mostly too large. The thicknesses of 13 were off by 18%, and the densities of 18 by 19%, both mostly too small. The energies are unchecked. A second, harder search of 55 random layers found a packing over 0.1 eV lower for 3 of them, by up to 0.3 eV (16%). It moved their changes of work function, which depend strongly on the packing, by about 0.14 eV (12%) on average, and by up to 1.6 eV. Finer k-points moved 16 layers' energies by at most 0.02 eV (0.3% on average). The layer is a perfect crystal with at most three molecules in its cell, on a flat face. So small a cell can space the heads unevenly, which overstates a layer's crowding. A real layer has disordered chains, domains and pinholes, and may rebuild the face, as thiolates do on Cu, Ag and Au by binding adatoms. The search started from the stated form of the head, with acidic protons free to move, so another form may be lower. No barrier to forming the layer, or to its falling apart, was calculated. The energies leave out the entropy that a gas loses on binding, and any solvent, so they don't by themselves say which density forms. ", "face": {"name": "bare α-Al₂O₃(0001)", "made": "The slab was cut from the bulk crystal, with 4 Al–O₃–Al layers, of which the lowest is held. Its back is bare and relaxed. It keeps the lattice constants of r²SCAN+rVV10, and was relaxed again in each layer's own cell."}, "molecule": {"formula": "C₁₈H₃₈O", "smiles": "OCCCCCCCCCCCCCCCCCC", "R": "octadecyl"}, "equation": "R–OH → RO* + H*", "notation": "* marks what is on the face, and a negative energy is downhill from the clean face and the gas. The H* is on one of the face's anions. A tilt is from the face's normal, and the thickness runs from the clean face's highest atom to each molecule's highest, both other than H, and is averaged over the cell's molecules. The change of work function is that of the vacuum level over the face, against that under the slab. It leaves out band bending.", "layers": [{"molecules_per_nm²": 5.11, "area_per_molecule_Å²": 19.6, "molecules_in_the_cell": 1, "k_points": "4×4", "energy_of_the_equation_per_molecule_eV": {"rev-vdW-DF2": -2.99, "r²SCAN+rVV10": -3.07, "optB88-vdW": -3.71, "BEEF-vdW": -2.47}, "energy_per_area_in_rev-vdW-DF2_eV_per_nm²": -15.3, "change_of_work_function_eV": {"rev-vdW-DF2": 0.9, "r²SCAN+rVV10": 1.05, "optB88-vdW": 0.92, "BEEF-vdW": 1.05}, "tilt_of_each_tail_degrees": [30], "thickness_Å": 22.0, "gauche_bonds_within_the_cell's_tails": 0, "each_molecule's_bonds_to_the_face_Å": ["O–Al 1.71"], "packings_relaxed_with_the_potential": 180, "DFT's_other_packings_above_it_eV_per_molecule": [0.0, 0.1]}, {"molecules_per_nm²": 3.41, "area_per_molecule_Å²": 29.3, "molecules_in_the_cell": 2, "k_points": "2×4", "energy_of_the_equation_per_molecule_eV": {"rev-vdW-DF2": -3.15, "r²SCAN+rVV10": -3.28, "optB88-vdW": -3.88, "BEEF-vdW": -2.63}, "energy_per_area_in_rev-vdW-DF2_eV_per_nm²": -10.7, "change_of_work_function_eV": {"rev-vdW-DF2": 0.25, "r²SCAN+rVV10": 0.33, "optB88-vdW": 0.26, "BEEF-vdW": 0.34}, "tilt_of_each_tail_degrees": [54, 54], "thickness_Å": 15.1, "gauche_bonds_within_the_cell's_tails": 2, "each_molecule's_bonds_to_the_face_Å": ["O–Al 1.72", "O–Al 1.73"], "packings_relaxed_with_the_potential": 476, "DFT's_other_packings_above_it_eV_per_molecule": [0.05, 0.07, 0.14]}, {"molecules_per_nm²": 2.56, "area_per_molecule_Å²": 39.1, "molecules_in_the_cell": 1, "k_points": "2×4", "energy_of_the_equation_per_molecule_eV": {"rev-vdW-DF2": -3.13, "r²SCAN+rVV10": -3.22, "optB88-vdW": -3.83, "BEEF-vdW": -2.68}, "energy_per_area_in_rev-vdW-DF2_eV_per_nm²": -8.0, "change_of_work_function_eV": {"rev-vdW-DF2": 0.33, "r²SCAN+rVV10": 0.38, "optB88-vdW": 0.33, "BEEF-vdW": 0.39}, "tilt_of_each_tail_degrees": [63], "thickness_Å": 12.1, "gauche_bonds_within_the_cell's_tails": 0, "each_molecule's_bonds_to_the_face_Å": ["O–Al 1.74"], "packings_relaxed_with_the_potential": 229, "DFT's_other_packings_above_it_eV_per_molecule": [0.0, 0.38]}], "between_the_densities": {"molecules_per_nm²_with_the_lowest_energy_per_molecule": {"rev-vdW-DF2": 3.41, "r²SCAN+rVV10": 3.41, "optB88-vdW": 3.41, "BEEF-vdW": 2.56}, "one_density_is_within_0.05_eV_of_the_lowest_in_every_method": true, "energy_of_each_added_molecule_eV": {"from 2.56 to 3.41 per nm²": {"rev-vdW-DF2": -3.2, "r²SCAN+rVV10": -3.5, "optB88-vdW": -4.0, "BEEF-vdW": -2.5}, "from 3.41 to 5.11 per nm²": {"rev-vdW-DF2": -2.6, "r²SCAN+rVV10": -2.6, "optB88-vdW": -3.4, "BEEF-vdW": -2.2}}, "note": "An added molecule's energy is a small difference between two layers, which magnifies their errors several times."}, "structure_of_one_layer": {"molecules_per_nm²": 5.11, "cell_Å": [[4.491, -1.556, 0.0], [-0.898, 4.668, 0.0], [0.0, 0.0, 48.0]], "atoms_Å": ["Al 0.00 0.00 1.00 held", "O 2.92 -0.97 1.14 held", "O 3.87 1.45 1.14 held", "O 1.30 1.07 1.14 held", "Al 0.90 2.59 2.00 held", "Al 2.69 0.52 2.30", "O 0.61 4.04 3.29", "O -0.22 1.63 3.30", "O 2.30 2.11 3.31", "Al 0.01 0.00 4.18", "Al 0.90 2.58 4.64", "O -0.61 3.25 5.52", "O 1.10 0.94 5.50", "O 2.17 3.61 5.49", "Al 2.71 0.55 6.43", "Al -0.10 -0.00 6.79", "O 2.37 1.96 7.62", "O 1.46 -0.48 7.81", "O 4.05 -0.03 7.64", "Al 0.86 2.45 8.37", "O 1.02 2.41 10.07", "C 0.13 2.71 11.15", "C 0.72 3.83 12.00", "C -0.00 4.04 13.33", "C 0.66 5.11 14.19", "C -0.00 5.32 15.55", "C 0.70 6.38 16.40", "C 0.05 6.61 17.76", "C 0.76 7.67 18.59", "C 0.13 7.91 19.96", "C 0.85 8.97 20.79", "C 0.22 9.20 22.16", "C 0.93 10.26 23.00", "C 0.29 10.47 24.37", "C 0.99 11.52 25.23", "C 0.34 11.70 26.60", "C 1.03 12.72 27.50", "C 0.36 12.86 28.87", "C 1.07 13.83 29.80", "H 0.00 1.80 11.76", "H -0.87 3.01 10.78", "H 1.78 3.57 12.20", "H 0.74 4.77 11.42", "H -0.03 3.08 13.89", "H -1.06 4.31 13.15", "H 1.73 4.83 14.35", "H 0.68 6.06 13.64", "H -0.02 4.36 16.11", "H -1.06 5.61 15.41", "H 1.76 6.10 16.53", "H 0.72 7.34 15.84", "H -1.01 6.90 17.63", "H 0.03 5.65 18.32", "H 0.78 8.63 18.03", "H 1.83 7.38 18.73", "H 0.11 6.95 20.53", "H -0.93 8.20 19.84", "H 1.91 8.68 20.92", "H 0.86 9.92 20.23", "H 0.20 8.25 22.72", "H -0.85 9.49 22.04", "H 1.99 9.97 23.13", "H 0.94 11.22 22.44", "H -0.77 10.76 24.24", "H 0.27 9.51 24.92", "H 1.01 12.49 24.69", "H 2.05 11.23 25.36", "H -0.72 12.00 26.46", "H 0.31 10.72 27.12", "H 2.09 12.42 27.64", "H 1.06 13.70 27.00", "H -0.69 13.18 28.72", "H 0.30 11.86 29.34", "H 2.10 13.50 30.01", "H 0.55 13.93 30.76", "H 1.14 14.84 29.35", "H 1.70 0.09 8.58"]}, "run_times": ["rev-vdW-DF2 relaxation of a molecule in VASP, with the learned potential PET-MAD-S choosing the steps, 2 runs (57 atoms): 377 to 434 s each on 32 vCPUs (AMD EPYC).", "single points of a molecule in VASP, in rev-vdW-DF2, optB88-vdW, BEEF-vdW (57 atoms): 462 s on 32 vCPUs (AMD EPYC).", "single points of a molecule in VASP, in r²SCAN+rVV10 (57 atoms): 810 s on 32 vCPUs (AMD EPYC).", "search over packings with the learned potential PET-MAD-S and D3, 12 runs (29 to 97 atoms): 111 to 1,131 s each on 16 vCPUs (AMD EPYC, Intel Xeon).", "rev-vdW-DF2 relaxation in VASP, with the learned potential PET-MAD-S choosing the steps, 13 runs (60 to 174 atoms): 1,091 to 17,032 s each on 32 vCPUs (AMD EPYC, Intel Xeon).", "rev-vdW-DF2 relaxation in VASP, with the learned potential PET-MAD-S choosing the steps, 4 runs (20 to 40 atoms): 423 to 1,110 s each on 16 vCPUs (AMD EPYC, Intel Xeon).", "single points in VASP, in rev-vdW-DF2, optB88-vdW, BEEF-vdW, 4 runs (60 to 174 atoms): 415 to 2,341 s each on 32 vCPUs (AMD EPYC, Intel Xeon).", "single points in VASP, in r²SCAN+rVV10, 6 runs (20 to 174 atoms): 382 to 1,719 s each on 32 vCPUs (AMD EPYC, Intel Xeon).", "single points in VASP, in rev-vdW-DF2, with spin, 3 runs (77 to 174 atoms): 533 to 868 s each on 32 vCPUs (AMD EPYC, Intel Xeon).", "single points in VASP, in rev-vdW-DF2, optB88-vdW, BEEF-vdW, 2 runs (20 to 40 atoms): 612 to 829 s each on 16 vCPUs (AMD EPYC).", "search over packings with the learned potential PET-MAD-S and D3, 7 runs (78 to 174 atoms): 610 to 2,630 s each on 32 vCPUs (AMD EPYC, Intel Xeon)."]}